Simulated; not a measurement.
{"material": "I-42d CdSiAs₂(110) on Fd-3m Ge(110)", "family": "junctions of semiconductors and insulators", "design": {"substrate": "Ge", "film": "CdSiAs2", "fit": 1}, "method": "One abrupt interface between two stoichiometric slabs in vacuum, at 0 K, with the film strained to the substrate. Indices are on the axes of each space group's standard setting. Each crystal was relaxed beforehand in r²SCAN+rVV10 in VASP. The learned potential PET-MAD ranked its faces and endings, and with D3 chose the arrangement, and but for magnetic metals and some other magnets set the film's thinning and inner displacements and each slab's far face, which DFT holds as they are. r²SCAN+rVV10 in our DFT code (PAW, 480 eV, dipole correction) relaxed up to 6 Å on each side of the interface, and the same atoms of each slab alone, for up to three pairs of endings. The values are those of the pair with the highest work of separation less the cost of its two cuts, which is the potential's less what the bare slabs gain in DFT. Band edges are those of the unstrained bulk crystals in HSE06, plus any spin–orbit shift from r²SCAN in VASP, lined up by the atoms' potentials in each slab's middle, and followed to the interface along any field there.", "check_against_measurements": {"summary": "The valence offsets were compared with published measurements on 103 pairs, whatever face was measured, and the conduction offsets on 40, many of them derived from measured gaps. They were 0.91 and 0.93 eV off (root mean square). Half of the valence offsets were within 0.38 eV, but 19 missed by over 1 eV, and the worst by 3.9 eV. Sorted afterwards, those with a face that is said to be made neutral by a partly filled plane, or with a warning of a field, did no better than predicting no change, and those with a gap of over 6 eV were about 1.2 eV off. The work and the dipole are unchecked. About a fifth of the library was added after this comparison: most of its magnets, ordered alloys and semimetals, every crystal of over 24 atoms, and those with Pr, Nd or a noble gas.", "properties": {"valence offset": {"bar": "missed, with a mean error in a change of 0.92 eV, against a bar of 0.35 and 1.76 for predicting no change", "least_change_taken_as_resolved": "0.95 eV"}, "conduction offset": {"bar": "missed, with a mean error in a change of 0.70 eV, against a bar of 0.35 and 1.42 for predicting no change", "least_change_taken_as_resolved": "0.95 eV"}}}, "known_limit": "Our DFT code often warns that a k-mesh, which is shifted off Γ, lacks the crystal's symmetry. For 107 bulk crystals with that warning, the HSE06 gaps were within 0.1 eV of VASP's. Its effect on the slabs is untested.", "warnings": ["Nothing tests how far the two crystals would react in time, or whether this interface could be grown. Other faces, endings or oxygen contents can give very different values."], "caution": "Some of these results are doubtful; see the notes after them.", "substrate": {"formula": "Ge", "space_group": "Fd-3m", "lattice_lengths_A": [5.658, 5.658, 5.658], "face": "(110)", "cells_in_the_ending": 1, "outer_planes_before_relaxing": "Ge₂, Ge₂ at 2.0 Å", "hse06_gap_eV": 0.67, "r2scan_rvv10_gap_without_spin_orbit_coupling_eV": 0.44, "spin_orbit_coupling_included": true, "bare_ionisation_energy_eV": 4.74, "bare_electron_affinity_eV": 4.07}, "film": {"formula": "CdSiAs2", "space_group": "I-42d", "lattice_lengths_A": [5.9, 5.9, 10.918], "face": "(110)", "cells_in_the_ending": 1, "outer_planes_before_relaxing": "CdSiAs, As at 0.3 Å, CdSiAs at 2.2 Å, As at 2.4 Å", "on_the_relaxed_bare_face": "each element's outermost atom lies at a depth of 0.0 Å for As, 1.0 Å for Cd and 1.1 Å for Si", "note": "The lattice lengths are the unstrained crystal's, and the bare levels the strained film's.", "hse06_gap_eV": 1.45, "r2scan_rvv10_gap_without_spin_orbit_coupling_eV": 1.13, "spin_orbit_coupling_included": true, "bare_ionisation_energy_eV": 5.3, "bare_electron_affinity_eV": 3.84}, "fit": "1 cell of CdSiAs₂(110) on 2 of Ge(110), with [1-1-1] along [1-1-2], in 45.3 Å² and 92 atoms; the film is strained by +3.6% and −4.1% in the plane and −0.5% along its normal", "values": {"valence_offset_eV": -0.8, "conduction_offset_eV": -0.02, "work_of_separation_J_per_m2": 1.88, "shortest_distance_across_A": 2.42, "interface_dipole_eV": -0.24, "alignment": "between types I and II, as the two conduction edges are nearly level"}, "standard_errors": {}, "definitions": {"valence_offset_eV": "The film's valence edge less the substrate's.", "conduction_offset_eV": "The film's conduction edge less the substrate's.", "work_of_separation_J_per_m2": "The energy to part the interface into two relaxed slabs, with the film still strained.", "shortest_distance_across_A": "The shortest distance between an atom of the substrate and one of the film.", "interface_dipole_eV": "How far joining raises the film's levels against the substrate's, from where a common vacuum level puts them."}, "search": ["the learned potential PET-MAD, with D3's dispersion, relaxed 32 placings, and has a work of separation of 1.94 J/m² for this one", "Ge ends, before relaxing and in one cell of its face, in Ge₂, Ge₂ at 2.0 Å", "CdSiAs₂ ends, before relaxing and in one cell of its face, in CdSiAs, As at 0.3 Å, CdSiAs at 2.2 Å, As at 2.4 Å", "the far face of Ge, away from the interface, is capped with hydrogen, which the count of atoms includes"], "other_endings": [], "bonding": "shortest distance across 2.42 Å (As–Ge, the film's atom first); contacts within 1.17 times their covalent radii and 0.7 Å of both atoms' shortest: As–Ge 4.4 per nm² at 2.42–2.50 Å, Si–Ge 2.2 per nm² at 2.44 Å, Cd–Ge 2.2 per nm² at 2.53 Å", "structure": {"cell_A": [[4.001, 5.658, 0.0], [-4.001, 5.658, 0.0], [0.0, 0.0, 57.6]], "symbols": "Ge Ge Ge Ge Ge Ge Ge Ge Ge Ge Ge Ge Ge Ge Ge Ge Ge Ge Ge Ge Ge Ge H H Ge Ge Ge Ge Ge Ge Ge Ge Ge Ge Ge Ge Ge Ge Ge Ge Ge Ge Ge Ge Ge Ge H H As Cd Si As As Cd Si As As Cd Si As As Cd Si As As Cd Si As As Cd Si As As Cd Si As As Cd Si As As Cd Si As As Cd Si As As Cd Si As", "substrate_atoms": 48, "positions_from_the_learned_potential_A": [[2.0, 4.23, 7.78], [0.0, 2.85, 7.78], [0.0, 1.42, 9.75], [-2.0, 5.66, 9.75], [2.0, 4.25, 11.75], [0.0, 2.83, 11.75], [0.0, 1.41, 13.75], [2.0, 5.66, 13.75], [2.0, 4.24, 15.75], [0.0, 2.83, 15.75], [0.0, 1.41, 17.76], [-2.0, 5.66, 17.76], [2.0, 4.24, 19.76], [0.0, 2.83, 19.76], [-0.0, 1.41, 21.76], [2.0, 5.66, 21.76], [2.0, 4.23, 23.73], [-0.0, 2.82, 23.78], [-0.03, 1.41, 25.81], [-2.0, 5.66, 25.8], [2.03, 4.33, 27.76], [0.04, 2.92, 27.78], [2.0, 5.14, 6.53], [0.01, 1.94, 6.54], [-2.0, 4.23, 7.78], [0.0, 8.51, 7.78], [0.0, 7.08, 9.75], [2.0, 5.66, 9.75], [-2.0, 4.25, 11.75], [0.0, 8.49, 11.75], [-0.0, 7.07, 13.75], [-2.0, 5.66, 13.75], [-2.0, 4.24, 15.75], [0.0, 8.49, 15.75], [-0.0, 7.07, 17.76], [2.0, 5.66, 17.76], [-2.0, 4.24, 19.76], [0.0, 8.49, 19.76], [-0.0, 7.07, 21.76], [-2.0, 5.66, 21.76], [-2.0, 4.25, 23.77], [0.0, 8.48, 23.75], [0.02, 7.05, 25.73], [2.0, 5.62, 25.73], [-2.03, 4.29, 27.85], [-0.05, 8.53, 27.68], [-2.0, 5.14, 6.53], [0.01, 7.6, 6.54], [0.1, 7.38, 51.07], [-1.99, 6.21, 50.1], [1.81, 6.34, 50.08], [-0.23, 1.89, 50.53], [1.93, 4.48, 48.66], [0.03, 8.53, 48.61], [0.03, 3.08, 48.5], [-1.89, 4.42, 48.23], [0.16, 1.67, 46.57], [2.04, 5.83, 46.38], [-2.02, 5.85, 46.37], [-0.14, 7.27, 46.25], [-2.16, 4.44, 44.49], [-0.0, 2.99, 44.31], [-0.01, 8.67, 44.32], [2.14, 4.45, 44.15], [0.14, 7.28, 42.41], [-2.0, 5.82, 42.25], [1.99, 5.84, 42.24], [-0.15, 1.61, 42.07], [1.84, 4.44, 40.34], [-0.0, 8.64, 40.16], [-0.01, 3.01, 40.17], [-1.86, 4.45, 40.0], [0.14, 1.62, 38.26], [2.0, 5.82, 38.1], [-2.01, 5.84, 38.09], [-0.15, 7.27, 37.92], [-2.16, 4.44, 36.19], [-0.0, 2.99, 36.01], [-0.01, 8.67, 36.02], [2.14, 4.45, 35.85], [0.13, 7.26, 34.13], [-2.02, 5.81, 33.95], [1.99, 5.86, 33.97], [-0.16, 1.63, 33.73], [1.86, 4.43, 32.1], [0.0, 8.63, 31.92], [-0.02, 3.06, 31.84], [-1.89, 4.47, 31.68], [0.11, 1.6, 29.9], [1.97, 5.73, 29.87], [-1.96, 5.83, 29.73], [-0.12, 7.24, 29.72]], "relaxed_positions_A": [[2.0, 4.23, 7.78], [0.0, 2.85, 7.78], [0.0, 1.42, 9.75], [-2.0, 5.66, 9.75], [2.0, 4.25, 11.75], [0.0, 2.83, 11.75], [0.0, 1.41, 13.75], [2.0, 5.66, 13.75], [2.0, 4.24, 15.75], [0.0, 2.83, 15.75], [0.0, 1.41, 17.76], [-2.0, 5.66, 17.76], [2.0, 4.24, 19.76], [0.0, 2.83, 19.76], [0.0, 1.41, 21.76], [2.0, 5.66, 21.76], [2.0, 4.24, 23.73], [-0.0, 2.83, 23.78], [-0.03, 1.41, 25.8], [-2.0, 5.68, 25.78], [2.03, 4.32, 27.74], [0.04, 2.92, 27.77], [2.0, 5.14, 6.53], [0.01, 1.94, 6.54], [-2.0, 4.23, 7.78], [0.0, 8.51, 7.78], [0.0, 7.08, 9.75], [2.0, 5.66, 9.75], [-2.0, 4.25, 11.75], [0.0, 8.49, 11.75], [0.0, 7.07, 13.75], [-2.0, 5.66, 13.75], [-2.0, 4.24, 15.75], [0.0, 8.49, 15.75], [0.0, 7.07, 17.76], [2.0, 5.66, 17.76], [-2.0, 4.24, 19.76], [0.0, 8.49, 19.76], [0.0, 7.07, 21.76], [-2.0, 5.66, 21.76], [-2.01, 4.25, 23.77], [-0.0, 8.49, 23.75], [0.03, 7.06, 25.73], [2.0, 5.63, 25.72], [-2.04, 4.3, 27.83], [-0.05, 8.53, 27.67], [-2.0, 5.14, 6.53], [0.01, 7.6, 6.54], [0.1, 7.37, 51.08], [-1.99, 6.2, 50.11], [1.81, 6.34, 50.09], [-0.23, 1.88, 50.54], [1.93, 4.48, 48.67], [0.03, 8.52, 48.62], [0.03, 3.07, 48.52], [-1.89, 4.41, 48.24], [0.16, 1.67, 46.58], [2.03, 5.82, 46.39], [-2.02, 5.85, 46.38], [-0.14, 7.27, 46.26], [-2.16, 4.44, 44.5], [-0.0, 2.98, 44.32], [-0.01, 8.66, 44.33], [2.14, 4.45, 44.16], [0.14, 7.28, 42.42], [-2.0, 5.81, 42.26], [1.99, 5.83, 42.25], [-0.16, 1.61, 42.08], [1.84, 4.44, 40.35], [-0.0, 8.64, 40.17], [-0.01, 3.01, 40.18], [-1.86, 4.45, 40.01], [0.14, 1.62, 38.27], [2.0, 5.81, 38.11], [-2.01, 5.83, 38.1], [-0.16, 7.26, 37.93], [-2.16, 4.44, 36.2], [-0.0, 2.98, 36.02], [-0.01, 8.66, 36.03], [2.14, 4.45, 35.86], [0.13, 7.27, 34.14], [-2.02, 5.8, 33.95], [1.99, 5.85, 33.97], [-0.16, 1.63, 33.73], [1.85, 4.44, 32.1], [-0.02, 8.62, 31.91], [-0.02, 3.05, 31.83], [-1.89, 4.46, 31.68], [0.11, 1.6, 29.9], [1.98, 5.72, 29.85], [-1.95, 5.82, 29.73], [-0.11, 7.23, 29.72]], "largest_force_eV_per_A": 0.019}, "notes_on_the_results": {"warnings": ["Alone, the slab of Ge has states deep in its gap, as a face that isn't fully reconstructed does. Its bare levels, the dipole and the work may therefore be far from a real surface's, and so may the line-up where the crystals hardly bond."]}, "run_times": ["structure search with the learned potential PET-MAD and D3 (92 atoms): 140 s on 16 vCPUs (Intel Xeon).", "r²SCAN+rVV10 potentials and edges of a bulk crystal in our DFT code, 2 runs (2 to 8 atoms): 3 to 9 s each on 16 vCPUs (AMD EPYC, Intel Xeon).", "HSE06 band edges of a bulk crystal in our DFT code, 2 runs (2 to 8 atoms): 4 to 12 s each on 16 vCPUs (AMD EPYC).", "r²SCAN+rVV10 relaxation of a slab in our DFT code, 3 runs (44 to 92 atoms): 73 to 318 s each on 16 vCPUs (AMD EPYC).", "r²SCAN+rVV10 single point of a slab in our DFT code, 3 runs (44 to 92 atoms): 25 to 155 s each on 16 vCPUs (AMD EPYC)."]}